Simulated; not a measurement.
{"material": "amorphous Mg₄₄Al₂₉Si₂₇ oxide", "family": "silicate, aluminate and oxynitride glasses", "design": {"Al": 29, "Mg": 44, "Sr": 0, "La": 0, "Y": 0, "Sc": 0, "Ta": 0, "Ti": 0, "nitrogen": 0}, "nominal_atomic_percent": {"Mg": 18.22, "Al": 12.01, "Si": 11.18, "O": 58.59}, "method": "One small cell of this glass, which a learned potential quenched from the melt. r²SCAN in the DFT code relaxed the atoms without spin, in a cell whose volume the potential had set, and HSE06 was run on the result. A gap lies between a cell's highest filled and lowest empty levels at Γ, so tail and defect states count. The formation energy is from the elements' crystals and O₂ and N₂ molecules, with no correction. The quench is many orders of magnitude faster than any real melt's, and the glass has no hydrogen or pores, so a deposited film may be denser or lighter. This composition may crystallise or unmix when it is really melted.", "check_against_measurements": "None of these values has been checked against measurements.", "atoms_in_the_cell": {"Al": 10, "Mg": 15, "O": 48, "Si": 9}, "shows_crystalline_order": false, "formation_energy_ev_per_atom": -2.977, "r2scan_gap_ev": 4.057, "hse06_gap_ev": 5.134, "relaxation": {"converged": true, "steps": 6, "energy_change_ev": -0.061, "largest_force_left_ev_per_angstrom": 0.024}, "structure_from_the_learned_potential": {"cubic_cell_side_angstrom": 10.006, "positions_angstrom": {"Al": [[0.686, 3.683, 6.612], [5.905, 4.683, 1.147], [1.668, 3.799, 9.203], [3.52, 1.855, 7.866], [8.537, 5.427, 2.191], [9.809, 9.159, 5.232], [8.592, 1.442, 3.321], [5.328, 9.963, 5.99], [1.778, 8.279, 9.227], [7.827, 2.119, 6.252]], "Mg": [[0.025, 0.897, 7.945], [7.526, 8.208, 3.374], [3.112, 4.304, 4.036], [6.009, 6.436, 5.561], [9.951, 6.365, 7.943], [6.251, 3.547, 3.908], [4.965, 8.57, 0.829], [2.301, 9.265, 6.769], [2.595, 6.046, 1.22], [8.533, 3.661, 9.269], [1.783, 8.829, 3.288], [7.502, 8.759, 7.159], [1.96, 0.808, 0.707], [3.791, 6.603, 8.633], [1.496, 1.747, 4.396]], "O": [[2.713, 5.14, 9.477], [0.191, 4.372, 8.381], [4.549, 5.683, 1.663], [2.181, 7.523, 7.674], [8.807, 1.655, 9.334], [8.716, 9.784, 3.979], [0.69, 9.15, 1.592], [1.52, 9.967, 8.842], [7.659, 2.343, 4.492], [1.403, 9.905, 5.098], [9.475, 5.227, 3.615], [0.151, 2.324, 2.979], [3.18, 7.897, 0.169], [2.623, 0.833, 2.878], [7.906, 6.911, 4.895], [3.848, 0.436, 6.887], [9.945, 5.419, 6.157], [7.962, 6.936, 8.014], [0.311, 7.363, 9.755], [1.934, 2.654, 7.86], [6.951, 4.761, 2.532], [4.504, 5.905, 4.292], [5.64, 5.545, 7.782], [8.657, 7.226, 1.872], [1.864, 4.504, 2.421], [1.356, 2.713, 0.616], [4.892, 0.284, 4.33], [9.417, 4.262, 1.177], [4.425, 2.768, 3.466], [6.336, 0.653, 9.737], [6.846, 0.685, 6.595], [7.329, 3.348, 7.56], [5.67, 7.453, 9.392], [8.399, 9.18, 0.193], [6.062, 4.398, 5.602], [5.697, 7.843, 2.628], [3.749, 1.416, 9.597], [9.587, 2.243, 6.494], [7.102, 5.222, 9.908], [5.792, 8.282, 6.224], [7.837, 1.24, 1.787], [0.359, 7.588, 4.597], [4.67, 3.085, 7.521], [1.857, 3.447, 5.279], [5.576, 3.072, 0.657], [4.887, 0.661, 1.747], [9.376, 9.272, 6.903], [3.008, 7.419, 2.769]], "Si": [[0.685, 3.5, 1.92], [4.492, 6.78, 2.943], [9.435, 6.243, 4.84], [6.695, 6.382, 8.811], [9.531, 8.239, 0.905], [4.211, 1.166, 3.189], [5.891, 4.004, 7.134], [7.901, 0.735, 0.278], [5.146, 1.572, 0.39]]}}, "structure_relaxed_by_dft": {"cubic_cell_side_angstrom": 10.006, "positions_angstrom": {"Al": [[0.664, 3.686, 6.584], [5.906, 4.687, 1.144], [1.679, 3.776, 9.185], [3.524, 1.829, 7.877], [8.534, 5.423, 2.183], [9.817, 9.168, 5.218], [8.575, 1.458, 3.323], [5.319, 9.951, 6.014], [1.776, 8.276, 9.228], [7.821, 2.11, 6.261]], "Mg": [[0.033, 0.901, 7.947], [7.53, 8.226, 3.38], [3.103, 4.304, 4.035], [6.02, 6.436, 5.542], [9.979, 6.386, 7.934], [6.234, 3.577, 3.938], [4.952, 8.559, 0.834], [2.289, 9.228, 6.759], [2.601, 6.023, 1.221], [8.538, 3.673, 9.245], [1.794, 8.823, 3.297], [7.52, 8.728, 7.102], [1.943, 0.799, 0.716], [3.782, 6.587, 8.647], [1.5, 1.752, 4.386]], "O": [[2.711, 5.124, 9.479], [0.204, 4.37, 8.36], [4.559, 5.71, 1.631], [2.141, 7.495, 7.683], [8.801, 1.671, 9.32], [8.716, 9.802, 3.977], [0.694, 9.135, 1.623], [1.499, 9.957, 8.868], [7.639, 2.355, 4.497], [1.415, 9.906, 5.087], [9.461, 5.235, 3.614], [0.148, 2.325, 2.978], [3.177, 7.896, 0.164], [2.634, 0.847, 2.856], [7.914, 6.951, 4.908], [3.841, 0.39, 6.927], [9.952, 5.449, 6.145], [7.958, 6.922, 8.004], [0.314, 7.366, 9.766], [1.935, 2.615, 7.861], [6.946, 4.76, 2.534], [4.518, 5.887, 4.269], [5.605, 5.532, 7.836], [8.658, 7.23, 1.878], [1.864, 4.484, 2.417], [1.337, 2.702, 0.602], [4.849, 0.303, 4.363], [9.423, 4.268, 1.166], [4.428, 2.783, 3.469], [6.342, 0.665, 9.721], [6.855, 0.662, 6.588], [7.321, 3.348, 7.571], [5.682, 7.475, 9.396], [8.427, 9.207, 0.202], [6.073, 4.43, 5.633], [5.699, 7.853, 2.644], [3.759, 1.401, 9.617], [9.582, 2.228, 6.483], [7.122, 5.237, 9.92], [5.77, 8.261, 6.225], [7.824, 1.278, 1.78], [0.365, 7.6, 4.569], [4.669, 3.06, 7.495], [1.849, 3.45, 5.27], [5.576, 3.082, 0.632], [4.921, 0.668, 1.766], [9.404, 9.25, 6.895], [3.024, 7.414, 2.773]], "Si": [[0.683, 3.491, 1.91], [4.504, 6.777, 2.934], [9.434, 6.262, 4.829], [6.692, 6.387, 8.822], [9.539, 8.24, 0.916], [4.214, 1.184, 3.197], [5.884, 4.008, 7.156], [7.902, 0.749, 0.274], [5.16, 1.573, 0.402]]}}, "run_times": ["a learned potential's quench at 7 K/ps in LAMMPS, 4 melts to a run, 4 runs (401 atoms): 4,574 to 5,986 s each on 4 vCPUs (AMD EPYC).", "a learned potential's quench of 6 small cells in LAMMPS (82 atoms): 294 s on 4 vCPUs (AMD EPYC).", "r²SCAN relaxation, 6 runs (82 atoms): 16 to 39 s each on 16 vCPUs (AMD EPYC, Intel Xeon).", "r²SCAN single point, 6 runs (82 atoms): 6 to 10 s each on 16 vCPUs (AMD EPYC, Intel Xeon).", "HSE06 single point, 6 runs (82 atoms): 19 to 45 s each on 16 vCPUs (AMD EPYC, Intel Xeon)."]}